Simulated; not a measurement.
{"formula": "La2MgGe6", "space_group": "C2/m", "property": "orbital make-up of the electronic states", "method": {"name": "r²SCAN, with Löwdin's projections of the states", "program": "our DFT code", "known_error": "In our tests on 61 crystals, our DFT code and VASP agreed within 0.05 eV on a centre and 1 point on a share nine times in ten, but another choice of orbitals often changes a share by 10 to 60% of itself, and typically moves a centre by 0.1 eV, or by 0.3 for an early metal's d and 0.7 for a metal's p."}, "notes": ["Our DFT code projects the states on free atoms' orbitals, made orthogonal by Löwdin's method, and our own script averages over energy, so counts and shares are approximate.", "A shell's centre is the mean energy of the middle 80% of its filled states, over all its element's atoms, and its marks are the means around their 10% and 90% points. Its count includes its share of the bonds, so a formally empty shell has one too.", "Energies are from the Fermi level, and states are counted down to −12 eV, or −17 for La 5d, Ge 4s and Ge 4p. A shell may have gaps between its marks, so its centre is a mean and needn't be a level. Weight in a distant band can pull a mark far out, and the centre too.", "Densities of states are of both spins, and are converged to about 5%, except beside narrow peaks and in dips. Those at the Fermi level are averaged over about 0.1 eV, so beside a steep edge they take in its tail.", "The rest of the states lies in shells that aren't named, such as most elements' outer s, or in no orbital, as between the atoms. Most metals' empty p shells aren't projected on, so their neighbours' counts and shares take in part of that weight.", "The d shell of La is wide enough to take in part of the neighbours' states, so its weight in the filled states and at the Fermi level can be too high.", "The f shell of La is empty in the free atom, so its count is mixed in from other states, and its weight in the filled states and at the Fermi level depends much on the projection."], "structure": {"cell": {"a": 8.543, "b": 8.999, "c": 10.827, "beta": 101.49}, "sites": [["La", "8j", 0.0837, 0.2488, 0.3328], ["Mg", "4i", 0.2072, 0, 0.8288], ["Ge", "4i", 0.0798, 0, 0.1108], ["Ge", "4i", 0.1439, 0, 0.5663], ["Ge", "4i", 0.3586, 0, 0.4251], ["Ge", "4i", 0.4755, 0, 0.1108], ["Ge", "8j", 0.2224, 0.2956, 0.8895]], "relaxed_in": "r²SCAN", "starting_structure": "a guess, made by putting other elements into another crystal's structure, and relaxing or resizing it with learned potentials"}, "values": {"filled_shells": {"La 5d": {"electrons_per_atom": 2.2, "centre_eV": -2.67, "lower_mark_eV": -8.1, "upper_mark_eV": -0.8}, "La 4f": {"electrons_per_atom": 0.2, "centre_eV": -1.59, "lower_mark_eV": -5.1, "upper_mark_eV": -0.3}, "Ge 4s": {"electrons_per_atom": 1.4, "centre_eV": -8.65, "lower_mark_eV": -11.5, "upper_mark_eV": -4.6}, "Ge 4p": {"electrons_per_atom": 2.8, "centre_eV": -3.05, "lower_mark_eV": -7.8, "upper_mark_eV": -1.1}}, "states_at_the_fermi_level_per_eV_per_atom": 0.19, "mean_states_per_eV_per_atom_in_ranges_from_the_fermi_level": {"−1.5 to 0 eV": 0.36, "−0.3 to 0 eV": 0.15, "0 to 0.3 eV": 0.34, "0 to 1.5 eV": 0.46}, "shares_at_the_fermi_level_percent": {"Ge 4p": 43, "La 5d": 36, "Ge 4s": 8, "La 4f": 7, "the rest": 5}, "states_at_the_fermi_level_per_eV_per_atom_of_its_element": {"La 5d": 0.31, "La 4f": 0.061, "Ge 4s": 0.023, "Ge 4p": 0.12}}, "ground_state": {"method": "r²SCAN", "program": "our DFT code", "energy_above_hull_meV_per_atom": 0, "magnetic_order": "none"}, "notes_on_the_results": {"notes": ["Within 1.5 eV of the Fermi level the density of states, per eV and atom and averaged over about 0.1 eV, is highest (0.90) at the upper end of that range. Within 1.5 eV of the Fermi level it is lowest (0.15) at −0.15 eV."]}, "run_times": {"this_property": ["Our DFT code, r²SCAN single point with density of states (18 atoms, 144 k-points, 847-point k-mesh for the density of states): 73 s on 16 vCPUs (AMD EPYC)."]}}